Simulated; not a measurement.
{"formula": "La2ZnAl7", "space_group": "P4mm", "property": "Bader charges", "method": {"name": "r²SCAN, with Bader's analysis of an all-electron density by linearised augmented plane waves (LAPW), on the structure that was relaxed by PAW", "program": "The DFT code, after a first analysis in the DFT code", "known_error": "LAPW is used since a first analysis by PAW showed a very flat density between the atoms. There a small change of the density can create, remove or multiply the electrons outside the atoms, and the DFT code warns that even a small error or strain can change an atom's charge by over 1 e. We give no figure for LAPW's own error, and these values are for one functional, one volume and one k-mesh, and for its default basis. A larger basis can still change or remove a faint maximum."}, "notes": ["Sites are numbered by element in the order of the structure's list, and are given only where an element's atoms differ by 0.05 e or more.", "A Bader charge is not an oxidation state: in a salt it's usually smaller, and in an alloy it also counts how the atoms share the space.", "Our own script averages the atoms' charges, and gives any maximum of the density on a bond between two like atoms of a non-metal or metalloid to those atoms.", "Electrons between the atoms, as in an electride, count as an atom's unless the density has a maximum there."], "caution": "The crystal's structure or ground state is in some doubt; see the notes after the results.", "structure": {"cell": {"a": 4.35, "c": 10.987}, "sites": [["La", "1a", 0, 0, 0], ["La", "1b", 0.5, 0.5, 0.499], ["Zn", "1a", 0, 0, 0.382], ["Al", "1a", 0, 0, 0.6077], ["Al", "1b", 0.5, 0.5, 0.1168], ["Al", "1b", 0.5, 0.5, 0.884], ["Al", "2c", 0.5, 0, 0.2554], ["Al", "2c", 0.5, 0, 0.7468]], "relaxed_in": "r²SCAN", "starting_structure": "a guess, made by putting other elements into another crystal's structure, and relaxing or resizing it with learned potentials"}, "values": {"mean_charges_e": {"La": 1.35, "Zn": -1.71, "Al": -0.14}, "charges_of_unlike_sites_e": {"Al1": -0.17, "Al2": -0.55, "Al3": -0.92, "Al4": 0.41, "Al5": -0.09}, "mean_basin_volumes_Å3": {"La": 23.7, "Zn": 25.2, "Al": 19.3}}, "ground_state": {"method": "r²SCAN", "program": "dft", "energy_above_hull_meV_per_atom": 3, "magnetic_order": "none"}, "notes_on_the_results": {"notes": ["LAPW finds no maxima of the density that belong to no atom, but a small change of the density could create some.", "A run by PAW on the same build, with a cutoff of 700 eV, has no electrons outside the atoms, and the same charges within 0.03 e.", "The remaining notes are on the crystal's structure and ground state.", "Learned potentials relaxed some other structures of this formula and put them higher, and DFT didn't calculate them, so one may still be lower."]}, "run_times": {"this_property": ["r²SCAN single point with Bader charges (10 atoms, 432 k-points): 32 s on 4 vCPUs (AMD EPYC).", "r²SCAN all-electron LAPW single point with Bader charges (10 atoms, 432 k-points): 2.6 min on 4 vCPUs (Intel Xeon).", "r²SCAN single point with Bader charges (10 atoms, 432 k-points, 700 eV cutoff): 31 s on 4 vCPUs (Intel Xeon).", "Together these used 15 vCPU-minutes."]}}